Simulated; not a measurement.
{"series": "Pairs of a vacancy of O with a defect on a site of O in hexagonal La2O3, at the charge -1", "what_changes": "the partner", "about": "These values are gathered from the members' own records, and the series may have further members that aren't given here. A pair of members is compared in the methods that have both. The methods disagree on it if two put it in opposite orders, each by more than any stated margin, and it's otherwise too close to tell if one is within that margin. Signs are counted likewise. A percentage is null where the mean size is within the margin. Agreement between methods doesn't show that they're right.", "quantities": [{"quantity": "the relaxation volume with the Fermi level tied to the valence band's edge, in Å³", "methods_and_checks": ["Plane-wave PAW DFT, from supercells' stresses, with each method on its own lattice. Against measurements, and as a share of their mean size, HSE06 missed the volumes of 12 dopants in Si, Ge, GaAs and diamond by 20% on average, the pressure shifts of 16 levels in Si, Ge, GaAs and InP by 19%, and the traceless dipoles of 6 defects in Si and diamond by 26%, with every clear sign right. Most of those levels' shifts are largely the band's own. No other host was checked, and so no oxide or nitride."], "members": [{"member": "F on a site of O", "HSE06": 7.0, "DD-r²SCAN": 5.7, "r²SCAN": 4.9}, {"member": "N on a site of O", "HSE06": 10.6, "DD-r²SCAN": 10.1, "r²SCAN": 9.3}], "agreement": {"margin": 0.7, "all methods": {"on_each_member's_sign": {"agree": 2, "disagree": 0}, "on_each_pair's_order": {"agree": 1, "disagree": 0}}, "DD-r²SCAN against HSE06": {"on_each_member's_sign": {"agree": 2, "disagree": 0}, "on_each_pair's_order": {"agree": 1, "disagree": 0}, "mean_difference": -0.9, "mean_absolute_difference_as_percent_of_the_mean_size": 10.2, "mean_absolute_difference_in_changes_between_members_as_percent_of_their_mean_size": 22.2}, "r²SCAN against HSE06": {"on_each_member's_sign": {"agree": 2, "disagree": 0}, "on_each_pair's_order": {"agree": 1, "disagree": 0}, "mean_difference": -1.7, "mean_absolute_difference_as_percent_of_the_mean_size": 19.3, "mean_absolute_difference_in_changes_between_members_as_percent_of_their_mean_size": 22.2}}}]}